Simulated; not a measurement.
{"formula": "Au2ZrTe3", "space_group": "C2/m", "property": "orbital make-up of the electronic states", "method": {"name": "r²SCAN+rVV10, with Löwdin's projections of the states", "program": "our DFT code", "known_error": "In our tests on 61 crystals, our DFT code and VASP agreed within 0.05 eV on a centre and 1 point on a share nine times in ten, but another choice of orbitals often changes a share by 10 to 60% of itself, and typically moves a centre by 0.1 eV, or by 0.3 for an early metal's d and 0.7 for a metal's p."}, "notes": ["Our DFT code projects the states on free atoms' orbitals, made orthogonal by Löwdin's method, and our own script averages over energy, so counts and shares are approximate.", "A shell's centre is the mean energy of the middle 80% of its filled states, over all its element's atoms, and its marks are the means around their 10% and 90% points. Its count includes its share of the bonds, so a formally empty shell has one too.", "Energies are from the valence-band top, and states are counted down to −12 eV, or −17 for Zr 4d, Te 5s and Te 5p. A shell may have gaps between its marks, so its centre is a mean and needn't be a level. Weight in a distant band can pull a mark far out, and the centre too.", "The shares of the highest filled and the lowest empty state are means over any states that are degenerate with them. Those within 0.3 eV can differ, since a flatter band nearby can outweigh that state.", "The rest of the states lies in shells that aren't named, such as most elements' outer s, or in no orbital, as between the atoms. Most metals' empty p shells aren't projected on, so their neighbours' counts and shares take in part of that weight.", "These states are calculated without spin–orbit coupling, which would split Au 5d and Te 5p.", "The remaining notes are on the crystal's structure and ground state.", "Without spin–orbit coupling, a narrow gap in r²SCAN+rVV10 of a compound of Sb, Te, Hg or Tl can be too wide as well as too narrow."], "structure": {"cell": {"a": 20.698, "b": 4.2, "c": 7.523, "beta": 96.21}, "sites": [["Au", "4i", 0.0491, 0, 0.1515], ["Au", "4i", 0.296, 0, 0.5453], ["Zr", "4i", 0.354, 0, 0.9363], ["Te", "4i", 0.0923, 0, 0.8212], ["Te", "4i", 0.246, 0, 0.1948], ["Te", "4i", 0.4244, 0, 0.6238]], "relaxed_in": "r²SCAN+rVV10", "starting_structure": "a guess, made by putting other elements into another crystal's structure, and relaxing or resizing it with learned potentials"}, "values": {"filled_shells": {"Au 5d": {"electrons_per_atom": 9.7, "centre_eV": -4.57, "lower_mark_eV": -5.8, "upper_mark_eV": -2.4}, "Zr 4d": {"electrons_per_atom": 2.9, "centre_eV": -2.85, "lower_mark_eV": null, "upper_mark_eV": -0.9}, "Te 5s": {"electrons_per_atom": 1.8, "centre_eV": -11.63, "lower_mark_eV": -12.4, "upper_mark_eV": -7.2}, "Te 5p": {"electrons_per_atom": 4.4, "centre_eV": -3.17, "lower_mark_eV": -5.9, "upper_mark_eV": -1.0}}, "shares_within_0.3_eV_of_the_valence_band_top_percent": {"Te 5p": 62, "Au 5d": 19, "Zr 4d": 15, "Te 5s": 1, "the rest": 4}, "shares_within_0.3_eV_of_the_conduction_band_bottom_percent": {"Zr 4d": 63, "Te 5p": 16, "Au 5d": 5, "Te 5s": 2, "the rest": 15}, "shares_of_the_highest_filled_state_percent": {"Te 5p": 55, "Au 5d": 24, "Zr 4d": 19, "the rest": 3}, "shares_of_the_lowest_empty_state_percent": {"Zr 4d": 68, "Te 5p": 16, "Au 5d": 4, "Te 5s": 2, "the rest": 9}}, "ground_state": {"method": "r²SCAN+rVV10", "program": "our DFT code", "energy_above_hull_meV_per_atom": 26, "magnetic_order": "none"}, "notes_on_the_results": {"notes": ["Part of Zr 4d lies far down, among the s bands, which pull its lower mark down to −7.6 eV, so that isn't given as a value."]}, "run_times": {"this_property": ["Our DFT code, r²SCAN+rVV10 single point with density of states (12 atoms, 196 k-points, 1,568-point k-mesh for the density of states): 82 s on 16 vCPUs (AMD EPYC)."]}}